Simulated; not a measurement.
{"formula": "Ba6Cu3N5", "space_group": "P4_2mc", "property": "band gap", "method": {"name": "HSE06, without phonons or spin–orbit coupling, but for the values that name the coupling", "program": "dft", "known_error": "In our tests on 80 compounds of Cu or Ag, HSE06 missed the measured gap by 0.35 eV on average, and was usually too narrow."}, "structure": {"cell": {"a": 9.062, "c": 7.675}, "sites": [["Ba", "2a", 0, 0, -0.011], ["Ba", "2c", 0, 0.5, 0], ["Ba", "8f", 0.2647, 0.3054, 0.6828], ["Cu", "2b", 0.5, 0.5, 0.4449], ["Cu", "4d", 0.3637, 0, 0.903], ["N", "2c", 0, 0.5, 0.5876], ["N", "4d", 0.2255, 0, 0.7235], ["N", "4e", 0.2966, 0.5, 0.9562]], "relaxed_in": "r²SCAN", "starting_structure": "a guess, made by putting other elements into another crystal's structure, and relaxing or resizing it with learned potentials"}, "values": {"band_gap_eV": 1.29, "gap_type": "indirect", "valence_top_at": "M", "conduction_bottom_at": "Γ", "least_direct_gap_eV": 1.53, "least_direct_gap_at": "Γ", "band_gap_with_spin_orbit_eV": 1.29}, "ground_state": {"method": "r²SCAN", "program": "dft", "energy_above_hull_meV_per_atom": 7, "band_gap_eV": 0.62, "magnetic_order": "none"}, "notes_on_the_results": {"notes": ["Spin–orbit coupling doesn't change the gap in r²SCAN on this structure, and so is taken not to change HSE06's."]}, "run_times": {"this_property": ["HSE06 single point with band energies (28 atoms, 36 k-points, bands at 4 k-points): 92 s on 32 vCPUs (AMD EPYC).", "r²SCAN+SOC single point with band energies (28 atoms, 36 k-points, with a search for the band edges over many further k-points): 3.1 min on 16 vCPUs (AMD EPYC).", "Together these used 98 vCPU-minutes.", "Of these, the runs added for a study of the band edges with spin–orbit coupling (methods run: r²SCAN+SOC) used 49 vCPU-minutes.", "A calculation may also rest on runs that weren't added for it."]}}